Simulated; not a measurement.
{"material": "amorphous Ge₁₆Sb₇S₇₇", "family": "chalcogenide glasses", "design": {"Ge": 16, "As": 0, "Sb": 7, "Si": 0, "Ga": 0, "chalcogens": {"S": 100}}, "nominal_atomic_percent": {"Ge": 16, "Sb": 7, "S": 77.0}, "method": "One small cell of this glass, which a learned potential quenched from the melt. r²SCAN-D3 in the DFT code relaxed the atoms without spin, in a cell whose volume the potential had set, and HSE06 was run on the result. A gap lies between a cell's highest filled and lowest empty levels at Γ. The gap without tail states leaves about four orbitals per hundred atoms out of each band. The formation energy is from the elements' crystals, with no correction. The quench is many orders of magnitude faster than any real melt's, and the glass has no hydrogen or pores, so a deposited film may be denser or lighter. This composition may crystallise or unmix when it is really melted. In tests r²SCAN-D3 lowered the potential's resting cells by 20 to 75 meV/atom, so the potential's structures are approximate.", "check_against_measurements": "None of these values has been checked against measurements.", "atoms_in_the_cell": {"Ge": 13, "S": 63, "Sb": 6}, "shows_crystalline_order": false, "formation_energy_ev_per_atom": -0.173, "relaxation": {"converged": true, "steps": 27, "energy_change_ev": -1.745, "largest_force_left_ev_per_angstrom": 0.038}, "structure_from_the_learned_potential": {"cubic_cell_side_angstrom": 13.308, "positions_angstrom": {"Ge": [[9.659, 11.176, 1.711], [10.197, 7.652, 8.174], [5.504, 0.176, 1.614], [7.02, 9.055, 8.198], [1.13, 6.126, 9.563], [10.841, 3.194, 2.417], [11.493, 1.517, 7.128], [4.324, 6.774, 8.942], [11.975, 8.016, 11.01], [12.279, 9.548, 0.244], [12.029, 4.66, 7.646], [10.376, 0.025, 4.253], [9.128, 10.875, 8.801]], "S": [[7.99, 10.606, 0.37], [10.949, 9.771, 8.132], [10.285, 6.783, 10.243], [4.427, 2.72, 6.863], [11.59, 6.641, 6.741], [5.37, 11.726, 4.508], [8.853, 11.797, 3.688], [7.701, 10.871, 7.069], [3.545, 12.428, 5.099], [1.824, 3.771, 3.256], [4.52, 7.609, 2.618], [12.683, 1.086, 9.009], [10.251, 3.322, 7.572], [6.622, 5.554, 12.799], [3.138, 10.509, 11.967], [0.49, 11.488, 6.757], [9.837, 12.848, 9.661], [6.157, 4.687, 4.467], [0.313, 8.204, 9.507], [6.724, 0.294, 9.473], [8.232, 6.727, 3.049], [12.471, 2.058, 1.455], [11.029, 9.434, 2.119], [3.798, 7.142, 11.108], [5.334, 6.292, 5.481], [6.013, 1.457, 6.425], [11.207, 10.017, 11.647], [7.873, 9.639, 10.194], [9.63, 2.098, 3.94], [1.263, 9.875, 3.787], [2.541, 5.942, 7.843], [2.349, 5.705, 11.408], [6.005, 5.268, 8.854], [8.14, 5.143, 4.334], [5.249, 11.403, 2.476], [4.81, 8.82, 8.137], [8.121, 7.286, 7.383], [7.557, 0.89, 1.211], [12.965, 2.123, 5.522], [6.925, 3.901, 11.634], [0.564, 11.12, 0.538], [10.592, 12.797, 0.513], [2.289, 10.003, 0.461], [4.971, 12.722, 8.935], [9.421, 3.949, 0.871], [12.416, 12.768, 3.589], [7.292, 1.655, 7.99], [3.716, 6.857, 4.36], [2.921, 1.512, 7.539], [4.346, 0.008, 12.973], [2.352, 2.344, 0.239], [5.419, 4.874, 1.017], [12.904, 7.457, 12.987], [11.881, 12.615, 9.608], [4.895, 11.404, 12.423], [3.917, 6.276, 1.2], [12.898, 4.543, 9.713], [3.515, 0.809, 9.353], [10.291, 13.092, 6.479], [4.808, 1.833, 2.895], [11.639, 5.157, 3.184], [0.395, 3.869, 6.353], [5.398, 3.928, 10.282]], "Sb": [[8.392, 12.808, 12.665], [2.453, 10.315, 5.872], [2.421, 1.493, 2.555], [0.728, 3.989, 1.086], [12.498, 10.64, 4.854], [10.145, 6.207, 1.507]]}}, "structure_relaxed_by_dft": {"cubic_cell_side_angstrom": 13.308, "positions_angstrom": {"Ge": [[9.733, 10.656, 2.259], [10.37, 7.725, 8.527], [5.164, 0.041, 1.128], [7.22, 9.079, 8.568], [1.27, 6.157, 9.609], [10.49, 2.953, 2.274], [11.763, 1.59, 7.246], [4.437, 6.793, 8.959], [12.2, 7.971, 11.337], [12.544, 9.287, 0.666], [12.151, 4.777, 7.514], [10.545, 13.175, 4.442], [9.268, 10.924, 9.277]], "S": [[7.975, 9.82, 1.216], [11.11, 9.841, 8.601], [10.489, 6.777, 10.54], [3.985, 2.693, 6.128], [11.696, 6.864, 6.929], [4.886, 11.619, 3.825], [9.103, 11.452, 4.232], [7.772, 11.031, 7.621], [3.219, 12.416, 4.742], [1.344, 3.483, 2.58], [4.361, 7.992, 2.732], [12.569, 1.23, 9.363], [10.436, 3.4, 7.492], [6.936, 6.37, 12.948], [2.593, 10.893, 11.411], [0.707, 11.616, 7.083], [9.983, 12.752, 10.357], [6.293, 4.857, 4.544], [0.495, 8.226, 9.824], [7.14, 1.288, 8.637], [8.462, 6.974, 3.277], [11.827, 1.817, 0.947], [11.351, 9.125, 2.56], [3.874, 7.117, 11.091], [5.397, 6.487, 5.523], [5.595, 1.382, 5.653], [11.548, 9.962, 12.092], [8.047, 9.569, 10.597], [9.587, 1.8, 3.963], [1.044, 9.335, 4.463], [2.564, 6.372, 7.808], [2.597, 5.51, 11.287], [5.866, 5.083, 8.706], [8.24, 5.426, 4.6], [4.383, 11.36, 1.842], [5.054, 8.847, 8.288], [8.348, 7.384, 7.673], [7.321, 0.242, 1.523], [13.152, 2.151, 5.57], [7.424, 4.812, 11.671], [1.142, 10.374, 1.13], [10.391, 12.245, 0.867], [2.287, 9.551, 12.935], [5.489, 0.225, 8.807], [8.672, 3.76, 1.278], [12.548, 12.581, 3.762], [7.197, 2.072, 6.569], [3.749, 6.996, 4.435], [2.877, 1.598, 7.452], [4.613, 0.153, 12.249], [1.619, 2.067, 12.732], [5.645, 5.433, 1.017], [12.952, 7.183, 13.292], [12.036, 12.674, 9.929], [4.544, 11.519, 11.565], [4.032, 6.642, 1.195], [13.085, 4.536, 9.549], [3.898, 1.578, 9.216], [10.563, 13.117, 6.723], [4.327, 1.826, 2.081], [11.463, 4.889, 2.825], [0.354, 4.126, 5.999], [5.82, 4.229, 10.572]], "Sb": [[8.145, 11.928, 13.201], [2.558, 10.415, 6.043], [1.951, 1.266, 1.732], [0.096, 3.688, 0.48], [12.508, 10.627, 5.405], [9.722, 5.975, 1.379]]}}, "run_times": ["a learned potential's quench at 0.5 K/ps in LAMMPS, 4 melts to a run, 4 runs (400 atoms): 5,430 to 7,356 s each on 4 vCPUs (AMD EPYC).", "a learned potential's quench of 6 small cells in LAMMPS (81 atoms): 241 s on 4 vCPUs (AMD EPYC).", "r²SCAN-D3 relaxation, 6 runs (78 to 82 atoms): 159 to 489 s each on 16 vCPUs (AMD EPYC, Intel Xeon).", "r²SCAN-D3 single point, 6 runs (78 to 82 atoms): 7 to 21 s each on 16 vCPUs (AMD EPYC, Intel Xeon).", "HSE06 single point, 6 runs (78 to 82 atoms): 15 to 44 s each on 16 vCPUs (AMD EPYC, Intel Xeon)."]}